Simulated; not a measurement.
{"formula": "La5AlS4", "space_group": "I4/m", "property": "orbital make-up of the electronic states", "method": {"name": "r²SCAN+rVV10, with Löwdin's projections of the states", "program": "our DFT code", "known_error": "In our tests on 61 crystals, our DFT code and VASP agreed within 0.05 eV on a centre and 1 point on a share nine times in ten, but another choice of orbitals often changes a share by 10 to 60% of itself, and typically moves a centre by 0.1 eV, or by 0.3 for an early metal's d and 0.7 for a metal's p."}, "notes": ["Our DFT code projects the states on free atoms' orbitals, made orthogonal by Löwdin's method, and our own script averages over energy, so counts and shares are approximate.", "A shell's centre is the mean energy of the middle 80% of its filled states, over all its element's atoms, and its marks are the means around their 10% and 90% points. Its count includes its share of the bonds, so a formally empty shell has one too.", "Energies are from the Fermi level, and states are counted down to −12 eV, or −17 for La 5d, Al 3p and S 3p. A shell may have gaps between its marks, so its centre is a mean and needn't be a level. Weight in a distant band can pull a mark far out, and the centre too.", "Densities of states are of both spins, and are converged to about 5%, except beside narrow peaks and in dips. Those at the Fermi level are averaged over about 0.1 eV, so beside a steep edge they take in its tail.", "The rest of the states lies in shells that aren't named, such as most elements' outer s, or in no orbital, as between the atoms. Most metals' empty p shells aren't projected on, so their neighbours' counts and shares take in part of that weight.", "The d shell of La is wide enough to take in part of the neighbours' states, so its weight in the filled states and at the Fermi level can be too high.", "The f shell of La is empty in the free atom, so its count is mixed in from other states, and its weight in the filled states and at the Fermi level depends much on the projection."], "structure": {"cell": {"a": 9.474, "c": 5.954}, "sites": [["La", "2a", 0, 0, 0], ["La", "8h", 0.1925, 0.3964, 0], ["Al", "2b", 0, 0, 0.5], ["S", "8h", 0.103, 0.6983, 0]], "relaxed_in": "r²SCAN+rVV10", "starting_structure": "a guess, made by putting other elements into a known structure and scaling its cell"}, "values": {"filled_shells": {"La 5d": {"electrons_per_atom": 2.1, "centre_eV": -2.85, "lower_mark_eV": null, "upper_mark_eV": -0.4}, "La 4f": {"electrons_per_atom": 0.2, "centre_eV": -2.32, "lower_mark_eV": -4.6, "upper_mark_eV": -0.2}, "Al 3p": {"electrons_per_atom": 2.1, "centre_eV": -0.88, "lower_mark_eV": -2.0, "upper_mark_eV": -0.3}, "S 3p": {"electrons_per_atom": 4.5, "centre_eV": -4.36, "lower_mark_eV": -5.1, "upper_mark_eV": -3.8}}, "states_at_the_fermi_level_per_eV_per_atom": 0.39, "mean_states_per_eV_per_atom_in_ranges_from_the_fermi_level": {"−1.5 to 0 eV": 0.53, "−0.3 to 0 eV": 0.35, "0 to 0.3 eV": 0.47, "0 to 1.5 eV": 0.76}, "shares_at_the_fermi_level_percent": {"La 5d": 63, "La 4f": 14, "Al 3p": 12, "S 3p": 5, "the rest": 6}, "states_at_the_fermi_level_per_eV_per_atom_of_its_element": {"La 5d": 0.5, "La 4f": 0.11, "Al 3p": 0.48, "S 3p": 0.052}}, "ground_state": {"method": "r²SCAN+rVV10", "program": "our DFT code", "energy_above_hull_meV_per_atom": 71, "magnetic_order": "none"}, "notes_on_the_results": {"notes": ["Part of La 5d lies far down, among the s bands, which pull its lower mark down to −8.0 eV, so that isn't given as a value.", "Within 1.5 eV of the Fermi level the density of states, per eV and atom and averaged over about 0.1 eV, is highest (1.42) at the upper end of that range. Unaveraged, it is under 0.002, as in a gap or a very light band, from about −3.59 to −1.49 eV."]}, "run_times": {"this_property": ["Our DFT code, r²SCAN+rVV10 single point with density of states (10 atoms, 7×7×7 k-mesh, 13×13×13 k-mesh for the density of states): 42 s on 16 vCPUs (AMD EPYC)."]}}